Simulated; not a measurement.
{"material": "Pm-3m TbMg(110) on Pnma YF₃(010)", "family": "metals on semiconductors and insulators", "design": {"substrate": "YF3", "film": "TbMg", "fit": 1}, "method": "One abrupt interface between two stoichiometric slabs in vacuum, at 0 K, with the film strained to the substrate. Indices are on the axes of each space group's standard setting. Each crystal was relaxed beforehand in r²SCAN+rVV10 in VASP. The learned potential PET-MAD ranked its faces and endings, and with D3 chose the arrangement, and but for magnetic metals and some other magnets set the film's thinning and inner displacements and each slab's far face, which DFT holds as they are. r²SCAN+rVV10 in our DFT code (PAW, 480 eV, dipole correction) relaxed up to 6 Å on each side of the interface, and the same atoms of each slab alone, for up to three pairs of endings. The values are those of the pair with the highest work of separation less the cost of its two cuts, which is the potential's less what the bare slabs gain in DFT. Band edges are those of the unstrained bulk crystals in HSE06, plus any spin–orbit shift from r²SCAN in VASP, lined up by the atoms' potentials in each slab's middle, and followed to the interface along any field there.", "check_against_measurements": {"summary": "The barriers were compared with published measurements on 249 pairs, whatever face was measured and with a pair's two barriers related by its measured gap, and were 0.45 eV off for electrons and 0.53 for holes (root mean square), with the largest misses on wide gaps. Their differences between two substrates under one metal beat predicting none, though for electrons only narrowly without the gaps of over 5 eV, but those between two metals on one substrate didn't: they were 0.44 eV off against 0.38, though 70% of those measured at 0.2 eV or more had the right sign. The works were compared with those of 62 pairs, mostly from liquid drops on ceramics or glass and then raised by 28% (the median by which the solid metals' calculated surface energies exceed their liquids' measured surface tensions), and were 0.76 J/m² too high on average, most of all on nitrides, SiC and diamond, and their differences were worse than predicting none (1.04 against 0.54 J/m²). The dipole is unchecked. Where two metals' barriers were calculated to differ by 0.65 eV or more, the measured difference was typically a third of that, so a ranking of metals is the calculation's, and may not hold in real contacts. The 25 electron barriers that were calculated at 0.6 eV or less, with 1.5 eV or more for holes, were 0.5 eV too low on average. About a fifth of the library was added after this comparison: most of its magnets, ordered alloys and semimetals, every crystal of over 24 atoms, and those with Pr, Nd or a noble gas. Eleven electron barriers with those metals, seven of them Cr's, were then 0.77 eV off, or 0.43 without Cr on BN, which was 2.2 eV too low. Three more were stopped unfinished.", "properties": {"electron barrier": {"bar": "missed, with an error in a change of substrate of 0.63 eV, against a bar of 0.40 and 1.31 for predicting no change", "least_change_taken_as_resolved": "0.65 eV"}, "hole barrier": {"bar": "missed, with an error in a change of substrate of 0.80 eV, against a bar of 0.40 and 1.71 for predicting no change", "least_change_taken_as_resolved": "0.8 eV"}}, "failed": {"a barrier's change between two metals on one substrate": "an error of 0.44 eV, against a bar of 0.40 and 0.38 for predicting no change", "work of separation": "an error in a change of 1.04 J/m², against a bar of 0.45 and 0.54 for predicting no change"}}, "known_limit": "Against measurements of liquid metals on crystals with a gap, this method's works of separation did worse than predicting no change. They are those of ideal, clean faces, and can be many times the measured ones, above all on diamond, SiC and nitrides. Where our DFT code holds a lanthanide's 4f shell in the core, it uses pslibrary's PAW files with an added f projector. That projector was set by agreement with VASP, so a repeat in VASP isn't wholly independent.", "warnings": ["The 4f electrons of Tb are held in the core, as for a trivalent atom, by pslibrary's PAW files with an added f projector that was set by agreement with VASP.", "Nothing tests how far the two crystals would react in time, or whether this interface could be grown. Other faces, endings or oxygen contents can give very different values."], "substrate": {"formula": "YF3", "space_group": "Pnma", "lattice_lengths_A": [6.37, 6.835, 4.34], "face": "(010)", "cells_in_the_ending": 1, "outer_planes_before_relaxing": "F₂, Y₂F₂ at 1.3 Å, F₂ at 2.6 Å", "on_the_relaxed_bare_face": "each element's outermost atom lies at a depth of 0.0 Å for F and 1.3 Å for Y", "hse06_gap_eV": 10.31, "r2scan_rvv10_gap_without_spin_orbit_coupling_eV": 8.72, "spin_orbit_coupling_included": true, "bare_ionisation_energy_eV": 10.79, "bare_electron_affinity_eV": 0.48}, "film": {"formula": "TbMg", "space_group": "Pm-3m", "lattice_lengths_A": [3.788, 3.788, 3.788], "face": "(110)", "cells_in_the_ending": 1, "outer_planes_before_relaxing": "TbMg, TbMg at 2.7 Å", "on_the_relaxed_bare_face": "each element's outermost atom lies at a depth of 0.0 Å for Mg and 0.3 Å for Tb", "note": "The lattice lengths are the unstrained crystal's, and the bare levels the strained film's.", "bare_work_function_eV": 3.68}, "fit": "4 cells of TbMg(110) on 3 of YF₃(010), with [001] along [101], in 82.9 Å² and 184 atoms; the film is strained by +3.0% and −0.8% in the plane and −0.6% along its normal", "values": {"electron_barrier_eV": 2.49, "hole_barrier_eV": 7.82, "work_of_separation_J_per_m2": 0.74, "shortest_distance_across_A": 2.04, "interface_dipole_eV": 0.71}, "standard_errors": {}, "definitions": {"electron_barrier_eV": "The substrate's conduction edge less the Fermi level.", "hole_barrier_eV": "The Fermi level less the substrate's valence edge.", "work_of_separation_J_per_m2": "The energy to part the interface into two relaxed slabs, with the film still strained.", "shortest_distance_across_A": "The shortest distance between an atom of the substrate and one of the film.", "interface_dipole_eV": "How far joining raises the film's levels against the substrate's, from where a common vacuum level puts them."}, "search": ["the learned potential PET-MAD, with D3's dispersion, relaxed 32 placings, and has a work of separation of 0.86 J/m² for this one", "YF₃ ends, before relaxing and in one cell of its face, in F₂, Y₂F₂ at 1.3 Å, F₂ at 2.6 Å", "TbMg ends, before relaxing and in one cell of its face, in TbMg, TbMg at 2.7 Å", "the potential has no spin, and was given Y in place of Tb"], "other_endings": [], "bonding": "shortest distance across 2.04 Å (Mg–F, the film's atom first); contacts within 1.17 times their covalent radii and 0.7 Å of both atoms' shortest: Mg–F 3.6 per nm² at 2.04–2.21 Å, Tb–F 6.0 per nm² at 2.27–2.77 Å, Mg–Y 1.2 per nm² at 3.66 Å", "structure": {"cell_A": [[4.34, 6.37, 0.0], [-8.679, 6.37, 0.0], [0.0, 0.0, 46.08]], "symbols": "F F Y Y F F F F F F Y Y F F F F F F Y Y F F F F F F Y Y F F F F F F Y Y F F F F F F Y Y F F F F F F Y Y F F F F F F Y Y F F F F F F Y Y F F F F F F Y Y F F F F F F Y Y F F F F F F Y Y F F F F F F Y Y F F F F F F Y Y F F F F F F Y Y F F F F F F Y Y F F F F F F Y Y F F F F F F Y Y F F F F Tb Mg Tb Mg Tb Mg Tb Mg Tb Mg Tb Mg Tb Mg Tb Mg Tb Mg Tb Mg Tb Mg Tb Mg Tb Mg Tb Mg Tb Mg Tb Mg Tb Mg Tb Mg Tb Mg Tb Mg", "substrate_atoms": 144, "positions_from_the_learned_potential_A": [[-1.57, 10.56, 6.8], [-0.6, 7.38, 6.8], [-4.68, 5.56, 8.07], [-1.83, 8.74, 8.07], [-3.89, 9.69, 8.03], [-2.61, 6.5, 8.03], [-0.55, 7.42, 9.39], [-1.62, 10.61, 9.39], [-3.82, 11.7, 10.22], [-2.69, 8.51, 10.22], [-4.07, 7.21, 11.51], [-2.45, 10.39, 11.51], [-0.37, 9.42, 11.52], [-6.14, 6.23, 11.52], [-2.68, 8.5, 12.8], [-3.83, 11.68, 12.8], [-1.66, 10.61, 13.66], [-0.51, 7.43, 13.66], [-4.61, 5.54, 14.94], [-1.9, 8.72, 14.94], [-3.97, 9.69, 14.94], [-2.54, 6.5, 14.94], [-0.51, 7.43, 16.22], [-1.66, 10.61, 16.22], [-3.83, 11.68, 17.08], [-2.68, 8.5, 17.08], [-4.07, 7.2, 18.36], [-2.44, 10.39, 18.36], [-0.37, 9.42, 18.36], [-6.14, 6.24, 18.36], [-2.68, 8.5, 19.64], [-3.83, 11.68, 19.64], [-1.66, 10.61, 20.5], [-0.51, 7.43, 20.5], [-4.6, 5.53, 21.73], [-1.91, 8.71, 21.72], [-3.98, 9.69, 21.81], [-2.53, 6.49, 21.8], [-0.53, 7.4, 23.08], [-1.67, 10.62, 23.05], [-3.85, 11.67, 24.0], [-2.68, 8.52, 23.94], [-4.04, 7.23, 25.17], [-2.37, 10.42, 25.13], [-0.36, 9.42, 25.19], [-6.13, 6.31, 25.18], [-2.63, 8.6, 26.48], [-3.6, 11.72, 26.57], [2.77, 4.19, 6.8], [-4.94, 7.38, 6.8], [-4.68, 11.93, 8.07], [-6.17, 8.74, 8.07], [0.45, 3.32, 8.03], [-6.95, 6.5, 8.03], [-4.89, 7.42, 9.39], [2.72, 4.24, 9.39], [0.52, 5.33, 10.22], [-7.03, 8.51, 10.22], [0.27, 0.84, 11.51], [1.89, 4.02, 11.51], [-4.71, 9.42, 11.52], [2.54, 6.23, 11.52], [-7.02, 8.5, 12.8], [0.51, 5.31, 12.8], [2.68, 4.24, 13.66], [-4.85, 7.43, 13.66], [-4.61, 11.91, 14.94], [-6.24, 8.72, 14.94], [0.37, 3.32, 14.94], [-6.88, 6.5, 14.94], [-4.85, 7.43, 16.22], [2.68, 4.24, 16.22], [0.51, 5.31, 17.08], [-7.02, 8.5, 17.08], [0.27, 0.83, 18.36], [1.9, 4.02, 18.36], [-4.71, 9.42, 18.36], [2.54, 6.24, 18.36], [-7.02, 8.5, 19.64], [0.51, 5.31, 19.64], [2.68, 4.24, 20.5], [-4.85, 7.43, 20.5], [-4.6, 11.89, 21.75], [-6.25, 8.71, 21.74], [0.36, 3.3, 21.81], [-6.88, 6.5, 21.83], [-4.84, 7.45, 23.07], [2.68, 4.23, 23.11], [0.51, 5.3, 23.98], [-7.03, 8.52, 23.99], [0.3, 0.83, 25.2], [1.88, 4.03, 25.23], [-4.72, 9.46, 25.37], [2.57, 6.22, 25.37], [-6.88, 8.52, 26.59], [0.36, 5.35, 26.54], [-1.57, 4.19, 6.8], [-0.6, 1.01, 6.8], [-0.34, 5.56, 8.07], [-1.83, 2.38, 8.07], [-3.89, 3.32, 8.03], [1.73, 6.5, 8.03], [-0.55, 1.05, 9.39], [-1.62, 4.24, 9.39], [-3.82, 5.33, 10.22], [-2.69, 2.14, 10.22], [0.27, 7.21, 11.51], [-2.45, 4.02, 11.51], [-0.37, 3.05, 11.52], [-1.8, 6.23, 11.52], [-2.68, 2.13, 12.8], [-3.83, 5.31, 12.8], [-1.66, 4.24, 13.66], [-0.51, 1.06, 13.66], [-0.27, 5.54, 14.94], [-1.9, 2.35, 14.94], [-3.97, 3.32, 14.94], [1.8, 6.5, 14.94], [-0.51, 1.06, 16.22], [-1.66, 4.24, 16.22], [-3.83, 5.31, 17.08], [-2.68, 2.13, 17.08], [0.27, 7.2, 18.36], [-2.44, 4.02, 18.36], [-0.37, 3.05, 18.36], [-1.8, 6.24, 18.36], [-2.68, 2.13, 19.64], [-3.83, 5.31, 19.64], [-1.66, 4.24, 20.5], [-0.51, 1.06, 20.5], [-0.26, 5.51, 21.73], [-1.91, 2.33, 21.74], [-3.97, 3.3, 21.82], [1.81, 6.49, 21.82], [-0.5, 1.03, 23.11], [-1.65, 4.21, 23.1], [-3.82, 5.33, 23.91], [-2.66, 2.08, 23.97], [0.23, 7.19, 25.16], [-2.49, 4.0, 25.18], [-0.38, 3.03, 25.36], [-1.84, 6.24, 25.32], [-2.8, 2.1, 26.51], [-4.01, 5.28, 26.4], [-3.18, 11.8, 39.12], [-4.27, 5.44, 39.28], [-1.02, 10.21, 36.63], [-6.44, 7.03, 36.54], [-3.19, 11.81, 33.93], [-4.28, 5.44, 33.93], [-1.02, 10.21, 31.18], [-6.44, 7.11, 31.29], [-3.18, 11.8, 28.79], [-4.19, 5.48, 28.45], [1.16, 8.62, 39.12], [0.07, 2.25, 39.28], [3.32, 7.03, 36.63], [-2.1, 3.85, 36.54], [1.15, 8.63, 33.93], [0.06, 2.26, 33.93], [3.31, 7.02, 31.4], [-2.06, 3.88, 31.28], [1.19, 8.66, 28.72], [-0.03, 2.13, 28.92], [-5.35, 8.62, 39.12], [-2.1, 8.62, 39.28], [-3.19, 7.03, 36.63], [-4.27, 10.22, 36.54], [-5.36, 8.63, 33.93], [-2.11, 8.63, 33.93], [-3.2, 7.02, 31.16], [-4.31, 10.16, 31.27], [-5.55, 8.67, 28.56], [-2.12, 8.51, 28.49], [-1.01, 5.44, 39.12], [2.24, 5.44, 39.28], [1.15, 3.84, 36.63], [0.07, 7.03, 36.54], [-1.02, 5.44, 33.93], [2.23, 5.44, 33.93], [1.16, 3.85, 31.28], [0.06, 6.98, 31.26], [-0.81, 5.35, 28.55], [2.39, 5.51, 28.85]], "relaxed_positions_A": [[-1.57, 10.56, 6.8], [-0.6, 7.38, 6.8], [-4.68, 5.56, 8.07], [-1.83, 8.74, 8.07], [-3.89, 9.69, 8.03], [-2.61, 6.5, 8.03], [-0.55, 7.42, 9.39], [-1.62, 10.61, 9.39], [-3.82, 11.7, 10.22], [-2.69, 8.51, 10.22], [-4.07, 7.21, 11.51], [-2.45, 10.39, 11.51], [-0.37, 9.42, 11.52], [-6.14, 6.23, 11.52], [-2.68, 8.5, 12.8], [-3.83, 11.68, 12.8], [-1.66, 10.61, 13.66], [-0.51, 7.43, 13.66], [-4.61, 5.54, 14.94], [-1.9, 8.72, 14.94], [-3.97, 9.69, 14.94], [-2.54, 6.5, 14.94], [-0.51, 7.43, 16.22], [-1.66, 10.61, 16.22], [-3.83, 11.68, 17.08], [-2.68, 8.5, 17.08], [-4.07, 7.2, 18.36], [-2.44, 10.39, 18.36], [-0.37, 9.42, 18.36], [-6.14, 6.24, 18.36], [-2.68, 8.5, 19.64], [-3.83, 11.68, 19.64], [-1.66, 10.61, 20.5], [-0.51, 7.43, 20.5], [-4.59, 5.56, 21.76], [-1.9, 8.74, 21.78], [-3.98, 9.69, 21.74], [-2.54, 6.53, 21.78], [-0.52, 7.46, 23.04], [-1.62, 10.66, 23.0], [-3.8, 11.58, 23.96], [-2.82, 8.72, 23.94], [-4.0, 7.26, 25.23], [-2.16, 10.51, 25.17], [-0.3, 9.4, 25.1], [-6.07, 6.33, 25.19], [-2.76, 8.82, 26.45], [-3.61, 11.63, 26.5], [2.77, 4.19, 6.8], [-4.94, 7.38, 6.8], [-4.68, 11.93, 8.07], [-6.17, 8.74, 8.07], [0.45, 3.32, 8.03], [-6.95, 6.5, 8.03], [-4.89, 7.42, 9.39], [2.72, 4.24, 9.39], [0.52, 5.33, 10.22], [-7.03, 8.51, 10.22], [0.27, 0.84, 11.51], [1.89, 4.02, 11.51], [-4.71, 9.42, 11.52], [2.54, 6.23, 11.52], [-7.02, 8.5, 12.8], [0.51, 5.31, 12.8], [2.68, 4.24, 13.66], [-4.85, 7.43, 13.66], [-4.61, 11.91, 14.94], [-6.24, 8.72, 14.94], [0.37, 3.32, 14.94], [-6.88, 6.5, 14.94], [-4.85, 7.43, 16.22], [2.68, 4.24, 16.22], [0.51, 5.31, 17.08], [-7.02, 8.5, 17.08], [0.27, 0.83, 18.36], [1.9, 4.02, 18.36], [-4.71, 9.42, 18.36], [2.54, 6.24, 18.36], [-7.02, 8.5, 19.64], [0.51, 5.31, 19.64], [2.68, 4.24, 20.5], [-4.85, 7.43, 20.5], [-4.62, 11.86, 21.78], [-6.25, 8.71, 21.81], [0.36, 3.31, 21.82], [-6.9, 6.51, 21.8], [-4.84, 7.45, 23.06], [2.68, 4.18, 23.15], [0.44, 5.31, 23.96], [-7.05, 8.42, 23.99], [0.22, 0.7, 25.18], [1.66, 3.92, 25.32], [-5.14, 9.17, 25.73], [2.44, 6.15, 25.27], [-7.39, 8.32, 26.74], [-0.4, 4.97, 26.29], [-1.57, 4.19, 6.8], [-0.6, 1.01, 6.8], [-0.34, 5.56, 8.07], [-1.83, 2.38, 8.07], [-3.89, 3.32, 8.03], [1.73, 6.5, 8.03], [-0.55, 1.05, 9.39], [-1.62, 4.24, 9.39], [-3.82, 5.33, 10.22], [-2.69, 2.14, 10.22], [0.27, 7.21, 11.51], [-2.45, 4.02, 11.51], [-0.37, 3.05, 11.52], [-1.8, 6.23, 11.52], [-2.68, 2.13, 12.8], [-3.83, 5.31, 12.8], [-1.66, 4.24, 13.66], [-0.51, 1.06, 13.66], [-0.27, 5.54, 14.94], [-1.9, 2.35, 14.94], [-3.97, 3.32, 14.94], [1.8, 6.5, 14.94], [-0.51, 1.06, 16.22], [-1.66, 4.24, 16.22], [-3.83, 5.31, 17.08], [-2.68, 2.13, 17.08], [0.27, 7.2, 18.36], [-2.44, 4.02, 18.36], [-0.37, 3.05, 18.36], [-1.8, 6.24, 18.36], [-2.68, 2.13, 19.64], [-3.83, 5.31, 19.64], [-1.66, 4.24, 20.5], [-0.51, 1.06, 20.5], [-0.27, 5.56, 21.77], [-1.9, 2.33, 21.77], [-3.95, 3.33, 21.76], [1.8, 6.48, 21.78], [-0.53, 0.97, 23.06], [-1.68, 4.28, 22.99], [-3.85, 5.31, 23.92], [-2.64, 2.14, 23.91], [0.31, 7.23, 25.29], [-2.29, 4.12, 25.09], [-0.41, 2.86, 25.07], [-1.87, 6.5, 25.05], [-2.62, 2.39, 26.44], [-3.65, 5.26, 26.42], [-3.08, 11.85, 39.0], [-4.16, 5.48, 39.16], [-0.92, 10.26, 36.51], [-6.34, 7.08, 36.42], [-3.09, 11.86, 33.81], [-4.17, 5.49, 33.81], [-0.96, 10.24, 31.05], [-6.32, 7.15, 31.17], [-3.07, 11.87, 28.7], [-4.18, 5.53, 28.39], [1.26, 8.67, 39.0], [0.18, 2.3, 39.16], [3.42, 7.08, 36.51], [-2.0, 3.89, 36.42], [1.25, 8.68, 33.81], [0.17, 2.31, 33.81], [3.43, 7.08, 31.15], [-2.01, 3.94, 31.13], [1.19, 8.54, 28.63], [0.14, 2.26, 28.61], [-5.25, 8.67, 39.0], [-1.99, 8.67, 39.16], [-3.09, 7.08, 36.51], [-4.17, 10.26, 36.42], [-5.26, 8.68, 33.81], [-2.0, 8.68, 33.81], [-3.09, 7.11, 31.02], [-4.22, 10.23, 31.16], [-5.38, 8.74, 28.46], [-1.97, 8.58, 28.32], [-0.91, 5.48, 39.0], [2.35, 5.48, 39.16], [1.25, 3.89, 36.51], [0.17, 7.08, 36.42], [-0.92, 5.49, 33.81], [2.34, 5.49, 33.81], [1.26, 3.91, 31.15], [0.16, 7.05, 31.26], [-0.72, 5.57, 28.54], [2.4, 5.52, 28.53]], "largest_force_eV_per_A": 0.051}, "run_times": ["structure search with the learned potential PET-MAD and D3 (184 atoms): 225 s on 16 vCPUs (Intel Xeon).", "r²SCAN+rVV10 potentials and edges of a bulk crystal in our DFT code (16 atoms): 5 s on 16 vCPUs (AMD EPYC).", "HSE06 band edges of a bulk crystal in our DFT code (16 atoms): 9 s on 16 vCPUs (Intel Xeon).", "r²SCAN+rVV10 relaxation of a slab in our DFT code, 3 runs (40 to 184 atoms): 46 to 1,847 s each on 16 vCPUs (AMD EPYC, Intel Xeon).", "r²SCAN+rVV10 single point of a slab in our DFT code, 3 runs (40 to 184 atoms): 34 to 540 s each on 16 vCPUs (Intel Xeon)."]}